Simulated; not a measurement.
{"property": "how strain changes a point defect's energies", "host": "wurtzite ZnO", "formula": "ZnO", "defect": "In on a site of Zn paired with N on a site of O", "symbol": "In_Zn–N_O", "method": "Plane-wave PAW DFT, in a supercell of 300 sites with one k-point at Γ, Gaussian smearing of 0.01 eV and no symmetry, at 0 K and without vibrations, dispersion or spin–orbit coupling. Each charge starts from its own lowest site, structure and spin, which a search of many sites, rebonded shapes and random moves had found in r²SCAN and HSE06, without strain and with an older build. HSE06 relaxed the atoms to 0.005 eV/Å without strain, and to 0.01 at each strain of the series. DD-r²SCAN, r²SCAN and HSEsol each moved the atoms again, without strain. Each method has its own lattice and elastic constants, and its cutoff's middle is 510 eV in HSE06, 570 eV in DD-r²SCAN, 570 eV in r²SCAN and 570 eV in HSEsol. DD-r²SCAN is a dielectric-dependent global hybrid on r²SCAN, whose 23.1% of exact exchange is the inverse of r²SCAN's optical permittivity. Each relaxed cell was searched for lower electronic states, with an open shell's net spin held. A strained one starts from the unstrained structure and magnetic order, so another form may come lower under strain. Dipoles come from the stress less the perfect supercell's, averaged over the defect's own symmetry. Charged formation energies have Kumagai and Oba's correction, with r²SCAN's static permittivity and its slope in the strain. Their dipoles take the band edge's own slope, in place of the program's estimated offset.", "known_error": "Against measurements, and as a share of their mean size, HSE06 missed the volumes of 12 dopants in Si, Ge, GaAs and diamond by 20% on average, the pressure shifts of 16 levels in Si, Ge, GaAs and InP by 19%, and the traceless dipoles of 6 defects in Si and diamond by 26%, with every clear sign right. Most of those levels' shifts are largely the band's own. No other host was checked, and so no oxide or nitride.", "definitions": "Strain and stress are positive in tension. The conventional cell's a lies along x and its b in the plane of x and y, and tensors are listed as xx, yy, zz, yz, xz and xy. The elastic dipole is minus the formation energy's slope in the strain, with the atoms' chemical potentials fixed. The relaxation volume is that energy's slope in the pressure, where 1 Å³ is 6.24 meV/GPa. It's the crystal's change of volume at a fixed number of sites. An atom's listed neighbours are only its nearest, and may leave out bonds that are over about a tenth longer. A charged defect's values depend on where its electrons go, and have the Fermi level tied to the valence band's top unless they name the conduction band. Where a strain splits either edge, dipoles and slopes take its mean, while the series takes the highest valence state and the lowest conduction one. Under biaxial strain the crystal is a film on the named plane with a free face, and under uniaxial stress a bar along the named direction with free sides, both by linear elasticity. Slopes are for the printed orientation under each equivalent plane or direction. The series takes at each sign the one that lowers the energy most, as if the defect could turn. Each charge is oriented and turned by itself, so the difference of two charges' printed slopes needn't be a level's. The values hold only for the printed form and its copies under the host's symmetry. Any form on an unlike site or along an unlike bond (basal instead of along c, or the reverse) wasn't strained, though it can lie close in energy and have slopes of the other sign.", "notes": ["r²SCAN has no value for the charge +1, since its spin was shared out differently.", "At a biaxial strain of -2% in HSE06, the charge +1 may have changed its form, as its energy is 68 meV lower than the stresses account for."], "host_crystal": {"space_group": "P6_3mc", "a_b_c_Å": {"HSE06": [3.249, 3.249, 5.221], "DD-r²SCAN": [3.226, 3.226, 5.176], "r²SCAN": [3.236, 3.236, 5.211], "HSEsol": [3.215, 3.215, 5.167]}, "volume_per_atom_Å3": {"HSE06": 11.94, "DD-r²SCAN": 11.66, "r²SCAN": 11.81, "HSEsol": 11.57}, "bulk_modulus_GPa": {"HSE06": 145, "DD-r²SCAN": 158, "r²SCAN": 150, "HSEsol": 158}, "elastic_constants_in_HSE06_GPa": {"C11": 213, "C12": 121, "C13": 105, "C33": 219, "C44": 43, "C66": 46}, "band_gap_eV": {"HSE06": 2.52, "DD-r²SCAN": 3.41, "r²SCAN": 1.26, "HSEsol": 2.48}, "gap_under_pressure_meV_per_GPa": {"HSE06": 16.1, "DD-r²SCAN": 15.4, "r²SCAN": 10.3, "HSEsol": 14.6}, "dipole_to_add_per_unit_charge_for_the_conduction_band_in_HSE06_eV": [1.6, 1.6, 3.6, 0.0, 0.0, 0.0]}, "states": [{"charge": 1, "net_spin_μB": 1, "structure_in_HSE06": {"point_group_within_0.04_Å": "m", "in_words": "One N has 2 Zn at 1.99 Å, 1 In at 2.08 Å and 1 Zn at 2.15 Å, and lies on a site of O, which in the perfect crystal has 4 neighbours at a mean 1.98 Å. One In has 3 O at 2.06 to 2.07 Å and 1 N at 2.08 Å, and lies on a site of Zn, which in the perfect crystal has 4 neighbours at a mean 1.98 Å. The largest moments, in μB, are 0.63 on N.", "nearest_atoms_Å": ["N 0.00 -1.00 -0.29", "In 0.00 1.00 0.29", "Zn 1.69 -1.88 0.27", "Zn -1.69 -1.88 0.27", "O 1.70 1.99 -0.33", "O -1.70 1.99 -0.33", "O 0.00 1.01 2.36", "Zn -0.01 -0.96 -2.44"]}, "Bader_charges_and_volumes_in_HSE06": "N -1.21 e and 14.4 Å³; In +1.79 e and 14.0 Å³; the perfect host's O -1.31 e and 13.4 Å³; the perfect host's Zn +1.31 e and 10.4 Å³", "elastic_dipole_eV": {"HSE06": [10.9, 10.3, 5.7, 0.7, 0.0, 0.0], "DD-r²SCAN": [11.9, 11.2, 6.4, 0.6, 0.0, 0.0], "HSEsol": [11.2, 10.5, 6.0, 0.8, 0.0, 0.0]}, "relaxation_volume_Å3": {"HSE06": 9.8, "DD-r²SCAN": 9.8, "HSEsol": 9.3}, "relaxation_volume_with_the_Fermi_level_at_the_conduction_band_Å3": {"HSE06": 12.4, "DD-r²SCAN": 12.3, "HSEsol": 11.6}, "slopes_of_the_formation_energy": {"meV_per_%_of_biaxial_strain": {"(0 0 1)": {"HSE06": -157, "DD-r²SCAN": -166, "HSEsol": -156}}, "meV_per_%_of_strain_under_uniaxial_stress": {"[1 0 0]": {"HSE06": -49, "DD-r²SCAN": -50, "HSEsol": -48}, "[1 1 0], [0 1 0]": {"HSE06": -42, "DD-r²SCAN": -43, "HSEsol": -40}}}}, {"charge": 0, "net_spin_μB": 0, "structure_in_HSE06": {"point_group_within_0.1_Å": "3m", "in_words": "One In has 1 N at 2.04 Å and 3 O at 2.09 Å, and lies on a site of Zn, which in the perfect crystal has 4 neighbours at a mean 1.98 Å. One N has 3 Zn at 1.94 Å and 1 In at 2.04 Å, and lies on a site of O, which in the perfect crystal has 4 neighbours at a mean 1.98 Å.", "nearest_atoms_Å": ["In 0.00 0.00 -1.01", "N 0.00 0.00 1.02", "Zn 0.00 -1.86 1.58", "Zn 1.61 0.93 1.58", "Zn -1.61 0.93 1.58", "O 0.00 -1.95 -1.76", "O 1.69 0.97 -1.76", "O -1.69 0.97 -1.76"]}, "Bader_charges_and_volumes_in_HSE06": "In +1.74 e and 14.1 Å³; N -1.54 e and 14.2 Å³", "elastic_dipole_eV": {"HSE06": [7.1, 7.1, 6.5, 0.0, 0.0, 0.0], "DD-r²SCAN": [7.7, 7.7, 6.9, 0.0, 0.0, 0.0], "r²SCAN": [7.5, 7.5, 6.8, 0.0, 0.0, 0.0], "HSEsol": [7.5, 7.5, 6.8, 0.0, 0.0, 0.0]}, "relaxation_volume_Å3": {"HSE06": 7.6, "DD-r²SCAN": 7.5, "r²SCAN": 7.8, "HSEsol": 7.4}, "slopes_of_the_formation_energy": {"meV_per_%_of_biaxial_strain": {"(0 0 1)": {"HSE06": -79, "DD-r²SCAN": -84, "r²SCAN": -81, "HSEsol": -82}}, "meV_per_%_of_strain_under_uniaxial_stress": {"[1 0 0], [1 1 0], [0 1 0]": {"HSE06": -22, "DD-r²SCAN": -23, "r²SCAN": -21, "HSEsol": -22}}}}], "levels": [{"transition": "(+1/0)", "notes": ["These charges' lowest forms are different centres, on unlike sites, along unlike axes or with their parts exchanged. So this level and its shifts hold only if the defect can move from one to the other."], "above_the_valence_band_eV": {"HSE06": 0.61, "DD-r²SCAN": 1.09, "HSEsol": 0.52}, "growth_of_its_distance_from_the_valence_band_meV_per_GPa": {"HSE06": -14, "DD-r²SCAN": -14, "HSEsol": -12}, "growth_of_its_distance_from_the_conduction_band_meV_per_GPa": {"HSE06": 30, "DD-r²SCAN": 30, "HSEsol": 26}}], "agreement_of_the_methods": "Each of the defect's volumes and slopes has 3 to 4 methods. Of the 10 that aren't close to zero, they agree on every sign, and their range is a median 6% of the largest size. They agree on the order of the charges' volumes.", "series_in_HSE06": {"hydrostatic_pressure": {"volume_change_%": [-1.5, 0.0, 1.5], "pressure_GPa": [2.25, 0.0, -2.1], "band_gap_eV": [2.559, 2.524, 2.489], "charge_+1": {"change_in_formation_energy_meV": [134, 0, -131], "the_same_at_the_conduction_band_meV": [168, 0, -166], "mean_distance_from_N_to_its_3_nearest_Zn_Å": [2.023, 2.041, 2.061], "mean_distance_from_In_to_its_3_nearest_O_Å": [2.058, 2.064, 2.071]}, "charge_0": {"change_in_formation_energy_meV": [105, 0, -101], "mean_distance_from_In_to_its_1_nearest_N_Å": [2.028, 2.035, 2.041], "mean_distance_from_N_to_its_3_nearest_Zn_Å": [1.932, 1.94, 1.947]}, "(+1/0)_between_different_centres_above_the_valence_band_eV": [0.581, 0.609, 0.639]}, "biaxial_strain_on_(0 0 1)": {"strain_%": [-2.0, -1.0, 0.0, 1.0, 2.0], "stress_GPa": [-4.88, -2.39, 0.0, 2.27, 4.43], "volume_change_per_unit_strain": 1.04, "band_gap_eV": [2.508, 2.519, 2.524, 2.523, 2.516], "rise_of_the_valence_top_beyond_its_mean_slope_meV": [2, 1, 0, 1, 3], "charge_+1": {"change_in_formation_energy_meV": [200, 155, 0, -158, -317], "the_same_at_the_conduction_band_meV": [184, 150, 0, -159, -325], "mean_distance_from_N_to_its_3_nearest_Zn_Å": [2.006, 2.025, 2.041, 2.055, 2.069], "mean_distance_from_In_to_its_3_nearest_O_Å": [2.054, 2.059, 2.064, 2.07, 2.077]}, "charge_0": {"change_in_formation_energy_meV": [161, 80, 0, -79, -157], "mean_distance_from_In_to_its_1_nearest_N_Å": [2.022, 2.028, 2.035, 2.042, 2.049], "mean_distance_from_N_to_its_3_nearest_Zn_Å": [1.925, 1.932, 1.94, 1.948, 1.956]}, "(+1/0)_between_different_centres_above_the_valence_band_eV": [0.571, 0.535, 0.609, 0.689, 0.769]}, "uniaxial_stress_along_[1 0 0]_unless_another_is_named": {"strain_%": [-1.0, 0.0, 1.0], "stress_GPa": [-1.33, 0.0, 1.3], "volume_change_per_unit_strain": 0.29, "band_gap_eV": [2.506, 2.524, 2.507], "rise_of_the_valence_top_beyond_its_mean_slope_meV": [17, 0, 16], "charge_+1": {"direction": ["[1 1 0]", null, "[1 0 0]"], "change_in_formation_energy_meV": [58, 0, -33], "the_same_at_the_conduction_band_meV": [40, 0, -50], "mean_distance_from_N_to_its_3_nearest_Zn_Å": [2.037, 2.041, 2.045], "mean_distance_from_In_to_its_3_nearest_O_Å": [2.063, 2.064, 2.066]}, "charge_0": {"change_in_formation_energy_meV": [22, 0, -22], "mean_distance_from_In_to_its_1_nearest_N_Å": [2.033, 2.035, 2.037], "mean_distance_from_N_to_its_3_nearest_Zn_Å": [1.937, 1.94, 1.942]}, "(+1/0)_between_different_centres_above_the_valence_band_eV": [0.573, 0.609, 0.619]}}, "run_times": ["HSE06 relaxation and search for lower states of the perfect supercell, in the DFT code (300 atoms): 42 s on one H200.", "HSE06 relaxation and search for lower states, in the DFT code, 3 runs (300 atoms): 52 to 79 s each on one H100.", "HSE06 relaxations and searches for lower states under strain of the perfect supercell, in the DFT code, 4 runs (300 atoms): 83 to 149 s each on one H200.", "HSE06 relaxations and searches for lower states under strain, in the DFT code, 2 runs (300 atoms): 344 to 582 s each on one H100.", "DD-r²SCAN relaxation and search for lower states of the perfect supercell, in the DFT code (300 atoms): 66 s on one H200.", "DD-r²SCAN relaxation and search for lower states, in the DFT code, 2 runs (300 atoms): 70 to 119 s each on one H100.", "r²SCAN relaxation and search for lower states of the perfect supercell, in the DFT code (300 atoms): 86 s on 32 vCPUs (AMD EPYC).", "r²SCAN relaxation and search for lower states, in the DFT code, 2 runs (300 atoms): 147 to 621 s each on 32 vCPUs (AMD EPYC 9755, Intel Xeon 6975P-C).", "HSEsol relaxation and search for lower states of the perfect supercell, in the DFT code (300 atoms): 69 s on one H100.", "HSEsol relaxation and search for lower states, in the DFT code, 2 runs (300 atoms): 75 to 97 s each on one H100."]}